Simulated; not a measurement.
{"reaction": "WCl5 + (CH3)3CNH2 → W((CH3)3CNH)Cl4 + HCl", "what": "Protolysis in the gas: the (CH3)3CNH of (CH3)3CNH2 takes the place of Cl on W, and that leaves with its H.", "about": "One reaction of two uncharged molecules in the gas. The first is a precursor for atomic layer or chemical vapour deposition, a fragment of one or the product of its earlier exchanges, and the other a co-reactant, etchant, by-product or radical that it may meet. Such reactions run where doses overlap, and are only analogues of those on a surface. The reaction was listed by rule, so the same pair may react faster in another way, and its molecules may never have been made. Each is taken as a monomer, though some, such as BH3 and many of Al's, dimerise. Formulas show which atoms are joined, and no multiple bonds.", "method": {"program": "PySCF 2.15.1, in Gaussian basis sets with density fitting. Elements beyond Kr have scalar-relativistic core potentials, and lighter ones no relativity.", "search": "The learned potential OrbMol-v2 searched each molecule's shapes, conformers and spins. It sought the path from random guesses with the bonds half made, and by drawing the free molecules together, and followed each saddle down on both sides. Isomers of one complex are taken to interconvert freely.", "structures": "The lowest few forms of each molecule and the lowest path's saddles were relaxed in ωB97X-D3(BJ), in def2-TZVP with def2-SVP on C and H. So were that path's intermediates, and the reactants' complex and the deepest one where the potential binds them by over 34 kJ/mol, in one whole spin. That functional also gave the harmonic vibrations (by finite differences), the dipoles, the Mayer bond orders and the Hirshfeld charges, whose free atoms are spherical, spin-restricted Hartree–Fock ones.", "energies": "Single points on those structures in def2-TZVPD, with no counterpoise correction. ωB97M-V is the main method, and each molecule has the spin that is lowest in it. Open shells are unrestricted, and so is a singlet saddle, pair's complex or molecule with a partly filled d shell, where ωB97X-D3(BJ) finds that lower. Those states were tested for stability only in that functional, from which the others start. The d⁰ molecules of Cr, Ru and Os were tested too, unless a doubt says otherwise, but are taken as open shells only where all four functionals prefer that by 8 kJ/mol or more, since exact exchange favours it. Other singlet molecules are restricted and untested. r²SCAN has no exact exchange, and usually puts barriers too low. Spin–orbit coupling is left out, but for the levels of free O, OH and halogen atoms, which are from separate first-order PBE0 runs in our DFT code.", "thermal_terms": "Ideal gases at 1 bar, of rigid rotors with unscaled harmonic vibrations, each in one conformer. The entropy of modes under about 100 cm⁻¹ is damped by Grimme's formula. All the methods share these terms.", "rates": "Transition-state theory from the free reactants over each saddle, with Eckart's tunnelling. That is in series with their meeting, as hard spheres 5 Å across, and with the products' parting, by detailed balance with such a meeting (or for a single product, with its falling apart at kT/h). They're forward rates, in the limit of high pressure, with any complex in a steady state. An error of 10 kJ/mol changes one eightfold at 300 °C. The shared entropies' error can be tenfold too, and isn't in the spread."}, "known_errors": ["Against measurements on small molecules, ωB97M-V missed three of our five marks. Its reaction enthalpies are off by 7 kJ/mol on average (8%) in 27 cases with no transition metal, which passed, and by 20 (24%) in 14 with one, which missed. Its 16 rates of abstraction are off threefold on average, which passed. Its 12 other rates are off twentyfold, and their changes between like cases by 106%, which missed. The worst are its only two of transition metals: Ti(NMe2)4 with NH3 is ten million times too slow, for no known reason, and Fe(CO)4 with H2, which changes spin, 20,000 times too fast. Its 20 activation energies are off by 7 kJ/mol (42%), which missed. In that order CCSD(T), which lacks that Ti case, is off by 6%, 16%, elevenfold, eightfold and 21%. Four more cases have no calculated rate. Nearly all the rates are of silanes and germanes, and none is of Mo, W, Ru, Rh or Ir, nor of an exchange between centres, a silylation, an addition to an oxo or a transfer of O.", "In 47 random cases with a rate, most of them small, a separate search from other random starts gave one over ten times higher in 1 (2%), by 300,000 times, and over ten times lower in 2.", "DFT refines only the potential's lowest saddle for a stage, unless that fails. "], "molecules": {"WCl5": {"spin": "doublet", "reacting_bonds": ["W–Cl 2.30 Å, order 1.10"], "charges_e": ["W +0.51"], "dipole_D": 0.77, "symmetry_number": 6}, "(CH3)3CNH2": {"spin": "singlet", "reacting_bonds": ["H–N 1.02 Å, order 0.99"], "dipole_D": 1.29, "symmetry_number": 1}, "W((CH3)3CNH)Cl4": {"spin": "doublet", "reacting_bonds": ["W–N 1.88 Å, order 1.44"], "charges_e": ["W +0.55"], "dipole_D": 4.05, "symmetry_number": 1}, "HCl": {"spin": "singlet", "reacting_bonds": ["H–Cl 1.28 Å, order 0.99"], "dipole_D": 1.26, "symmetry_number": 1}}, "reaction_enthalpy_at_298_K_kJ_mol": {"ωB97M-V": -33.4, "PW6B95-D3(BJ)": -28.5, "PBE0-D3(BJ)": -30.9, "r²SCAN-D4": -26.1, "range": "7.3 kJ/mol, 25% of their mean size", "signs": "agree"}, "of_which_zero_point_kJ_mol": -10.4, "reaction_entropy_at_298_K_J_mol_K": -28.5, "ωB97M-V_reaction_free_energy_at_1_bar_kJ_mol": {"100 °C": -22.5, "200 °C": -19.4, "300 °C": -16.3, "400 °C": -13.4}, "paths": [{"whole_spin": "doublet", "tries": 176, "path": "The lowest found. A lower one may exist.", "stages": [{"saddle_between": "the reactants' complex and the products' complex, by descents on the potential, whose saddle is like this one", "imaginary_mode_cm-1": "511i", "enthalpy_over_the_free_reactants_at_298_K_kJ_mol": {"ωB97M-V": 10.2, "PW6B95-D3(BJ)": 11.1, "PBE0-D3(BJ)": 4.0, "r²SCAN-D4": 5.0, "range": "7.1 kJ/mol, of values near zero", "signs": "agree"}, "of_which_zero_point_kJ_mol": -9.2, "entropy_at_298_K_J_mol_K": -178.9, "parting": ["W–Cl 2.75 Å, order 0.40", "H–N 1.60 Å, order 0.16"], "forming": ["W–N 1.99 Å, order 1.00", "H–Cl 1.38 Å, order 0.74"], "charge_on_the_first_reactants_atoms_e": -0.1, "spin_on_them": 0.99, "structure_Å": "W 0.00 0.00 0.00; Cl -2.47 -1.11 -0.42; Cl 0.67 -0.91 -2.00; Cl 1.96 1.06 0.22; Cl 0.27 -1.96 1.11; Cl -0.82 0.99 1.95; C 0.22 2.48 -2.67; H 0.89 1.63 -2.83; H 0.66 3.13 -1.90; H 0.16 3.05 -3.61; C -1.19 2.03 -2.26; C -2.09 3.26 -2.08; H -1.67 3.96 -1.34; H -3.10 2.96 -1.75; H -2.19 3.79 -3.04; C -1.80 1.09 -3.30; H -1.23 0.16 -3.40; H -2.84 0.83 -3.03; H -1.83 1.59 -4.28; N -1.13 1.37 -0.91; H -2.21 0.18 -0.83; H -1.54 1.98 -0.21"}], "lowest_complexes_found": [{"what": "the reactants' complex", "enthalpy_over_the_free_reactants_at_298_K_kJ_mol": {"ωB97M-V": -129.9, "PW6B95-D3(BJ)": -127.8, "PBE0-D3(BJ)": -128.1, "r²SCAN-D4": -122.4, "range": "7.5 kJ/mol, 6% of their mean size", "signs": "agree"}, "entropy_at_298_K_J_mol_K": -186.2, "parting": ["W–Cl 2.28 Å, order 1.12", "H–N 1.02 Å, order 0.95"], "forming": ["W–N 2.28 Å, order 0.44", "H–Cl 2.67 Å, order 0.00"], "charge_on_the_first_reactants_atoms_e": -0.24, "spin_on_them": 0.98}]}], "rates": {"°C": [100, 200, 300, 400], "log10_rate_constant_cm3_per_molecule_and_s": {"ωB97M-V": [-17.2, -16.8, -16.4, -16.2], "PW6B95-D3(BJ)": [-17.3, -16.9, -16.5, -16.2], "PBE0-D3(BJ)": [-16.3, -16.1, -15.9, -15.7], "r²SCAN-D4": [-16.5, -16.2, -16.0, -15.8], "range": [1.0, 0.8, 0.6, 0.5]}, "ωB97M-V_log10_chance_per_collision": [-7.6, -7.3, -7.0, -6.8], "ωB97M-V_limited_at_300_°C_by": "a saddle", "ωB97M-V_tunnelling_factor_at_the_highest_saddle": [1.2, 1.1, 1.1, 1.1]}, "doubts": ["An open 5d shell has strong spin–orbit coupling, which is left out, and can move these energies by tens of kJ/mol."], "run_times": ["search over shapes, conformers and spins, with the learned potential OrbMol-v2, 4 runs (2 to 20 atoms): 10 to 131 s each on 4 vCPUs (AMD EPYC).", "ωB97X-D3(BJ) relaxations and vibrations, and single points in four functionals, in PySCF, 2 runs (6 to 20 atoms): 1,793 to 3,699 s each on 16 vCPUs (AMD EPYC).", "ωB97X-D3(BJ) relaxations and vibrations, and single points in four functionals, in PySCF, 2 runs (2 to 16 atoms): 8 to 340 s each on 4 vCPUs (AMD EPYC).", "search for a reaction's path, with the learned potential OrbMol-v2, 2 runs (22 atoms): 757 to 852 s each on 16 vCPUs (AMD EPYC).", "ωB97X-D3(BJ) saddle search and vibrations, and single points in four functionals, in PySCF (22 atoms): 5,307 s on 16 vCPUs (AMD EPYC).", "ωB97X-D3(BJ) relaxation of a complex, its vibrations, and single points in four functionals, in PySCF (22 atoms): 5,403 s on 16 vCPUs (AMD EPYC)."]}